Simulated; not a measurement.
{"material": "C2/m Al₂O₃(100) on Pmc2₁ InGaN₂(100) [wurtzite (11-20)]", "family": "junctions of semiconductors and insulators", "design": {"substrate": "InGaN2", "film": "Al2O3 C2/m", "fit": 1}, "method": "One abrupt interface between two stoichiometric slabs in vacuum, at 0 K, with the film strained to the substrate. Indices are on the axes of each space group's standard setting. Each crystal was relaxed beforehand in r²SCAN+rVV10 in VASP. The learned potential PET-MAD ranked its faces and endings, and with D3 chose the arrangement, and but for magnetic metals and some other magnets set the film's thinning and inner displacements and each slab's far face, which DFT holds as they are. r²SCAN+rVV10 in our DFT code (PAW, 480 eV, dipole correction) relaxed up to 6 Å on each side of the interface, and the same atoms of each slab alone, for up to three pairs of endings. The values are those of the pair with the highest work of separation less the cost of its two cuts, which is the potential's less what the bare slabs gain in DFT. Band edges are those of the unstrained bulk crystals in HSE06, plus any spin–orbit shift from r²SCAN in VASP, lined up by the atoms' potentials in each slab's middle, and followed to the interface along any field there.", "check_against_measurements": {"summary": "The valence offsets were compared with published measurements on 103 pairs, whatever face was measured, and the conduction offsets on 40, many of them derived from measured gaps. They were 0.91 and 0.93 eV off (root mean square). Half of the valence offsets were within 0.38 eV, but 19 missed by over 1 eV, and the worst by 3.9 eV. Sorted afterwards, those with a face that is said to be made neutral by a partly filled plane, or with a warning of a field, did no better than predicting no change, and those with a gap of over 6 eV were about 1.2 eV off. The work and the dipole are unchecked. About a fifth of the library was added after this comparison: most of its magnets, ordered alloys and semimetals, every crystal of over 24 atoms, and those with Pr, Nd or a noble gas.", "properties": {"valence offset": {"bar": "missed, with a mean error in a change of 0.92 eV, against a bar of 0.35 and 1.76 for predicting no change", "least_change_taken_as_resolved": "0.95 eV"}, "conduction offset": {"bar": "missed, with a mean error in a change of 0.70 eV, against a bar of 0.35 and 1.42 for predicting no change", "least_change_taken_as_resolved": "0.95 eV"}}}, "known_limit": "Our DFT code often warns that a k-mesh, which is shifted off Γ, lacks the crystal's symmetry. For 107 bulk crystals with that warning, the HSE06 gaps were within 0.1 eV of VASP's. Its effect on the slabs is untested.", "warnings": ["Under this face, InGaN₂'s ordered cell has planes with unlike shares of In and Ga, where a random alloy's are alike. So its bare levels and the values belong to this ordering and ending, and needn't be the alloy's.", "InGaN₂ is a small ordered cell, which stands for a crystal whose mixed atoms are usually disordered. Its gap and band edges may differ from a random one's by a few tenths of an eV.", "Nothing tests how far the two crystals would react in time, or whether this interface could be grown. Other faces, endings or oxygen contents can give very different values."], "substrate": {"formula": "InGaN2", "space_group": "Pmc2_1", "lattice_lengths_A": [3.341, 5.848, 5.45], "face": "(100)", "cells_in_the_ending": 1, "outer_planes_before_relaxing": "Ga₂N₂, In₂N₂ at 1.7 Å", "on_the_relaxed_bare_face": "each element's outermost atom lies at a depth of 0.0 Å for N, 0.3 Å for Ga and 1.6 Å for In", "hse06_gap_eV": 1.59, "r2scan_rvv10_gap_without_spin_orbit_coupling_eV": 0.82, "spin_orbit_coupling_included": true, "bare_ionisation_energy_eV": 6.71, "bare_electron_affinity_eV": 5.11}, "film": {"formula": "Al2O3", "space_group": "C2/m", "lattice_lengths_A": [11.754, 2.903, 5.61], "face": "(100)", "cells_in_the_ending": 1, "outer_planes_before_relaxing": "AlO₂, Al at 0.9 Å, O₂ at 2.0 Å", "on_the_relaxed_bare_face": "each element's outermost atom lies at a depth of 0.0 Å for O and 0.2 Å for Al", "note": "The lattice lengths are the unstrained crystal's, and the bare levels the strained film's.", "hse06_gap_eV": 6.64, "r2scan_rvv10_gap_without_spin_orbit_coupling_eV": 5.57, "spin_orbit_coupling_included": false, "bare_ionisation_energy_eV": 7.92, "bare_electron_affinity_eV": 1.29}, "fit": "2 cells of Al₂O₃(100) on 1 of InGaN₂(100), with [001] along [001], in 31.9 Å² and 136 atoms; the film is strained by +0.7% and −2.9% in the plane and +1.4% along its normal", "values": {"valence_offset_eV": -1.37, "conduction_offset_eV": 3.67, "work_of_separation_J_per_m2": 0.75, "shortest_distance_across_A": 2.04, "interface_dipole_eV": -0.16, "alignment": "straddling (type I), with the lower conduction edge in InGaN₂ and the higher valence edge in InGaN₂"}, "standard_errors": {"valence_offset_eV": 0.26, "conduction_offset_eV": 0.26, "interface_dipole_eV": 0.33, "shortest_distance_across_A": 0.02}, "definitions": {"valence_offset_eV": "The film's valence edge less the substrate's.", "conduction_offset_eV": "The film's conduction edge less the substrate's.", "work_of_separation_J_per_m2": "The energy to part the interface into two relaxed slabs, with the film still strained.", "shortest_distance_across_A": "The shortest distance between an atom of the substrate and one of the film.", "interface_dipole_eV": "How far joining raises the film's levels against the substrate's, from where a common vacuum level puts them.", "standard_errors": "Rough allowances for tied endings, a field in a slab, charge in r²SCAN's bands or a semimetal's gap on the k-mesh. They aren't statistical, and leave out the method's own error."}, "search": ["the learned potential PET-MAD, with D3's dispersion, relaxed 32 placings of 2 pairs of endings, and has a work of separation of 0.71 J/m² for this one", "InGaN₂ ends, before relaxing and in one cell of its face, in Ga₂N₂, In₂N₂ at 1.7 Å", "Al₂O₃ ends, before relaxing and in one cell of its face, in AlO₂, Al at 0.9 Å, O₂ at 2.0 Å", "InGaN₂'s indices are on its ordered cell's axes, and its (100) is the (11-20) face of its parent wurtzite"], "other_endings": ["in the same DFT with InGaN₂ ending in In₂N₂, Ga₂N₂ at 1.7 Å, which ranks 0.00 J/m² behind: valence offset −1.89 eV, conduction offset +3.16 eV, dipole +0.51 eV and work of separation 0.74 J/m², with a bare ionisation energy of 5.53 eV for InGaN₂ and Al–N nearest across (its joined cell's furthest atom, of In, moved 0.29 Å)", "another pair of endings ties with the first, in this ranking or in the potential's alone, so its values could have come first"], "bonding": "shortest distance across 2.04 Å (Al–N, the film's atom first); contacts within 1.17 times their covalent radii and 0.7 Å of both atoms' shortest: Al–N 3.1 per nm² at 2.04 Å", "structure": {"cell_A": [[5.45, 0.0, 0.0], [0.0, 5.848, 0.0], [0.0, 0.0, 60.48]], "symbols": "In In N N Ga Ga N N In In N N Ga Ga N N In In N N Ga Ga N N In In N N Ga Ga N N In In N N Ga Ga N N In In N N Ga Ga N N In In N N Ga Ga N N O O Al Al O O Al Al O O O O Al Al O O Al Al O O O O Al Al O O Al Al O O O O Al Al O O Al Al O O O O Al Al O O Al Al O O O O Al Al O O Al Al O O O O Al Al O O Al Al O O O O Al Al O O Al Al O O", "substrate_atoms": 56, "positions_from_the_learned_potential_A": [[0.11, 4.96, 7.81], [2.84, 0.89, 7.81], [2.16, 4.76, 7.7], [4.89, 1.09, 7.7], [2.73, 3.87, 9.32], [0.0, 1.98, 9.32], [4.67, 3.75, 9.31], [1.95, 2.1, 9.31], [0.0, 4.83, 11.02], [2.73, 1.01, 11.02], [2.18, 4.77, 11.02], [4.9, 1.08, 11.02], [2.73, 3.86, 12.68], [0.01, 1.99, 12.68], [4.68, 3.76, 12.68], [1.95, 2.09, 12.68], [0.0, 4.84, 14.35], [2.73, 1.01, 14.35], [2.17, 4.77, 14.35], [4.9, 1.08, 14.35], [2.73, 3.86, 16.02], [0.01, 1.99, 16.02], [4.68, 3.76, 16.02], [1.95, 2.09, 16.02], [0.0, 4.84, 17.69], [2.73, 1.01, 17.69], [2.17, 4.77, 17.69], [4.9, 1.08, 17.69], [2.73, 3.86, 19.36], [0.01, 1.99, 19.36], [4.68, 3.76, 19.36], [1.95, 2.09, 19.36], [0.0, 4.84, 21.03], [2.73, 1.01, 21.03], [2.17, 4.77, 21.03], [4.9, 1.08, 21.03], [2.73, 3.86, 22.7], [0.01, 1.99, 22.7], [4.68, 3.76, 22.7], [1.95, 2.09, 22.7], [0.0, 4.84, 24.37], [2.73, 1.01, 24.37], [2.17, 4.77, 24.37], [4.9, 1.08, 24.37], [2.74, 3.85, 26.03], [0.01, 2.0, 25.99], [4.68, 3.77, 26.02], [1.96, 2.06, 26.1], [0.0, 4.87, 27.72], [2.71, 0.97, 27.83], [2.15, 4.76, 27.73], [4.86, 1.05, 27.62], [2.82, 3.67, 29.22], [0.05, 2.17, 29.01], [4.63, 3.74, 29.23], [1.84, 2.08, 29.48], [1.91, 2.08, 52.78], [4.3, 2.08, 52.75], [3.1, 0.62, 52.53], [0.39, 2.08, 51.88], [0.4, 0.62, 50.87], [3.08, 0.62, 50.7], [3.11, 2.08, 49.75], [0.31, 0.62, 48.97], [4.62, 2.08, 48.91], [1.64, 2.08, 48.78], [0.48, 0.62, 47.03], [2.96, 3.55, 46.87], [1.82, 2.09, 46.86], [4.47, 0.63, 46.02], [4.51, 2.09, 45.04], [1.68, 2.08, 44.99], [1.72, 0.62, 44.02], [4.37, 2.08, 43.17], [3.23, 0.62, 43.16], [0.26, 3.55, 43.01], [4.55, 2.08, 41.25], [1.58, 2.09, 41.09], [0.43, 0.62, 41.08], [3.09, 2.09, 40.24], [3.13, 0.63, 39.26], [0.29, 0.62, 39.21], [0.34, 2.08, 38.24], [2.99, 0.62, 37.39], [1.84, 2.08, 37.38], [4.33, 2.09, 37.22], [3.18, 0.63, 35.48], [0.2, 3.54, 35.33], [4.49, 2.09, 35.29], [1.71, 0.65, 34.5], [1.75, 2.07, 33.47], [4.38, 2.1, 33.38], [4.44, 3.57, 32.39], [1.73, 2.04, 31.52], [0.56, 3.55, 31.62], [2.93, 3.65, 31.42], [1.91, 5.01, 52.78], [4.3, 5.01, 52.75], [3.1, 3.54, 52.53], [0.39, 5.0, 51.88], [0.4, 3.54, 50.87], [3.08, 3.54, 50.7], [3.11, 5.0, 49.75], [0.31, 3.54, 48.97], [4.62, 5.0, 48.91], [1.64, 5.01, 48.78], [0.48, 3.54, 47.03], [2.96, 0.62, 46.87], [1.82, 5.01, 46.86], [4.47, 3.55, 46.02], [4.51, 5.01, 45.04], [1.68, 5.0, 44.99], [1.72, 3.54, 44.02], [4.37, 5.01, 43.17], [3.23, 3.54, 43.16], [0.26, 0.63, 43.01], [4.55, 5.01, 41.25], [1.58, 5.01, 41.09], [0.43, 3.55, 41.08], [3.09, 5.02, 40.24], [3.13, 3.55, 39.26], [0.29, 3.54, 39.21], [0.34, 5.0, 38.24], [2.99, 3.54, 37.39], [1.84, 5.01, 37.38], [4.33, 5.01, 37.22], [3.17, 3.54, 35.47], [0.19, 0.64, 35.33], [4.51, 5.01, 35.3], [1.7, 3.51, 34.48], [1.74, 5.02, 33.59], [4.4, 5.0, 33.42], [4.41, 0.61, 32.43], [1.67, 5.03, 31.81], [0.45, 0.59, 31.49], [2.91, 0.56, 31.52]], "relaxed_positions_A": [[0.11, 4.96, 7.81], [2.84, 0.89, 7.81], [2.16, 4.76, 7.7], [4.89, 1.09, 7.7], [2.73, 3.87, 9.32], [0.0, 1.98, 9.32], [4.67, 3.75, 9.31], [1.95, 2.1, 9.31], [0.0, 4.83, 11.02], [2.73, 1.01, 11.02], [2.18, 4.77, 11.02], [4.9, 1.08, 11.02], [2.73, 3.86, 12.68], [0.01, 1.99, 12.68], [4.68, 3.76, 12.68], [1.95, 2.09, 12.68], [0.0, 4.84, 14.35], [2.73, 1.01, 14.35], [2.17, 4.77, 14.35], [4.9, 1.08, 14.35], [2.73, 3.86, 16.02], [0.01, 1.99, 16.02], [4.68, 3.76, 16.02], [1.95, 2.09, 16.02], [0.0, 4.84, 17.69], [2.73, 1.01, 17.69], [2.17, 4.77, 17.69], [4.9, 1.08, 17.69], [2.73, 3.86, 19.36], [0.01, 1.99, 19.36], [4.68, 3.76, 19.36], [1.95, 2.09, 19.36], [0.0, 4.84, 21.03], [2.73, 1.01, 21.03], [2.17, 4.77, 21.03], [4.9, 1.08, 21.03], [2.73, 3.86, 22.7], [0.01, 1.99, 22.7], [4.68, 3.76, 22.7], [1.95, 2.09, 22.7], [0.0, 4.84, 24.37], [2.73, 1.01, 24.37], [2.17, 4.77, 24.37], [4.9, 1.08, 24.37], [2.74, 3.84, 26.04], [0.01, 2.0, 25.99], [4.68, 3.76, 26.01], [1.96, 2.06, 26.1], [0.01, 4.85, 27.71], [2.71, 0.97, 27.84], [2.16, 4.76, 27.72], [4.86, 1.04, 27.62], [2.83, 3.68, 29.21], [0.06, 2.14, 29.02], [4.64, 3.72, 29.22], [1.85, 2.08, 29.48], [1.91, 2.09, 52.79], [4.3, 2.09, 52.76], [3.1, 0.63, 52.54], [0.39, 2.09, 51.89], [0.4, 0.62, 50.88], [3.08, 0.62, 50.72], [3.11, 2.09, 49.76], [0.31, 0.62, 48.98], [4.62, 2.09, 48.92], [1.64, 2.09, 48.79], [0.48, 0.62, 47.04], [2.96, 3.55, 46.88], [1.82, 2.09, 46.87], [4.47, 0.63, 46.03], [4.51, 2.1, 45.05], [1.68, 2.08, 45.0], [1.72, 0.62, 44.03], [4.37, 2.09, 43.18], [3.23, 0.62, 43.17], [0.26, 3.56, 43.02], [4.55, 2.09, 41.26], [1.58, 2.09, 41.1], [0.43, 0.63, 41.09], [3.09, 2.1, 40.25], [3.13, 0.63, 39.27], [0.29, 0.62, 39.22], [0.34, 2.08, 38.25], [2.99, 0.63, 37.4], [1.84, 2.09, 37.39], [4.33, 2.1, 37.24], [3.18, 0.64, 35.48], [0.2, 3.55, 35.33], [4.5, 2.1, 35.29], [1.71, 0.66, 34.5], [1.75, 2.08, 33.47], [4.39, 2.11, 33.38], [4.45, 3.58, 32.4], [1.73, 2.05, 31.52], [0.56, 3.57, 31.61], [2.94, 3.66, 31.43], [1.91, 5.01, 52.79], [4.3, 5.01, 52.76], [3.1, 3.55, 52.54], [0.39, 5.01, 51.89], [0.4, 3.55, 50.88], [3.08, 3.55, 50.72], [3.11, 5.01, 49.76], [0.31, 3.55, 48.98], [4.62, 5.01, 48.92], [1.64, 5.01, 48.79], [0.48, 3.55, 47.04], [2.96, 0.63, 46.88], [1.82, 5.02, 46.87], [4.47, 3.56, 46.03], [4.51, 5.02, 45.05], [1.68, 5.01, 45.0], [1.72, 3.55, 44.03], [4.37, 5.01, 43.18], [3.23, 3.55, 43.17], [0.26, 0.63, 43.02], [4.55, 5.01, 41.26], [1.58, 5.02, 41.1], [0.43, 3.55, 41.09], [3.09, 5.02, 40.25], [3.13, 3.56, 39.27], [0.29, 3.55, 39.22], [0.34, 5.01, 38.25], [2.99, 3.55, 37.4], [1.84, 5.01, 37.39], [4.33, 5.02, 37.24], [3.17, 3.55, 35.47], [0.19, 0.65, 35.33], [4.51, 5.02, 35.3], [1.7, 3.52, 34.48], [1.74, 5.03, 33.59], [4.41, 5.01, 33.42], [4.41, 0.62, 32.43], [1.67, 5.04, 31.81], [0.45, 0.6, 31.48], [2.91, 0.57, 31.52]], "largest_force_eV_per_A": 0.033}, "run_times": ["structure search with the learned potential PET-MAD and D3 (136 atoms): 305 s on 16 vCPUs (AMD EPYC).", "r²SCAN+rVV10 potentials and edges of a bulk crystal in our DFT code, 2 runs (8 to 10 atoms): 4 to 5 s each on 16 vCPUs (AMD EPYC, Intel Xeon).", "HSE06 band edges of a bulk crystal in our DFT code, 2 runs (8 to 10 atoms): 22 to 27 s each on 16 vCPUs (AMD EPYC, Intel Xeon).", "r²SCAN+rVV10 relaxation of a slab in our DFT code, 5 runs (56 to 136 atoms): 85 to 326 s each on 16 vCPUs (Intel Xeon).", "r²SCAN+rVV10 single point of a slab in our DFT code, 5 runs (56 to 136 atoms): 33 to 143 s each on 16 vCPUs (Intel Xeon)."]}